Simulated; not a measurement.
{"material": "F-43m TaRuSb(110) on Fm-3m CaF₂(110)", "family": "junctions of semiconductors and insulators", "design": {"substrate": "CaF2", "film": "TaRuSb", "fit": 1}, "method": "One abrupt interface between two stoichiometric slabs in vacuum, at 0 K, with the film strained to the substrate. Indices are on the axes of each space group's standard setting. Each crystal was relaxed beforehand in r²SCAN+rVV10 in VASP. The learned potential PET-MAD ranked its faces and endings, and with D3 chose the arrangement, and but for magnetic metals and some other magnets set the film's thinning and inner displacements and each slab's far face, which DFT holds as they are. r²SCAN+rVV10 in our DFT code (PAW, 480 eV, dipole correction) relaxed up to 6 Å on each side of the interface, and the same atoms of each slab alone, for up to three pairs of endings. The values are those of the pair with the highest work of separation less the cost of its two cuts, which is the potential's less what the bare slabs gain in DFT. Band edges are those of the unstrained bulk crystals in HSE06, plus any spin–orbit shift from r²SCAN in VASP, lined up by the atoms' potentials in each slab's middle, and followed to the interface along any field there.", "check_against_measurements": {"summary": "The valence offsets were compared with published measurements on 103 pairs, whatever face was measured, and the conduction offsets on 40, many of them derived from measured gaps. They were 0.91 and 0.93 eV off (root mean square). Half of the valence offsets were within 0.38 eV, but 19 missed by over 1 eV, and the worst by 3.9 eV. Sorted afterwards, those with a face that is said to be made neutral by a partly filled plane, or with a warning of a field, did no better than predicting no change, and those with a gap of over 6 eV were about 1.2 eV off. The work and the dipole are unchecked. About a fifth of the library was added after this comparison: most of its magnets, ordered alloys and semimetals, every crystal of over 24 atoms, and those with Pr, Nd or a noble gas.", "properties": {"valence offset": {"bar": "missed, with a mean error in a change of 0.92 eV, against a bar of 0.35 and 1.76 for predicting no change", "least_change_taken_as_resolved": "0.95 eV"}, "conduction offset": {"bar": "missed, with a mean error in a change of 0.70 eV, against a bar of 0.35 and 1.42 for predicting no change", "least_change_taken_as_resolved": "0.95 eV"}}}, "known_limit": "Our DFT code often warns that a k-mesh, which is shifted off Γ, lacks the crystal's symmetry. For 107 bulk crystals with that warning, the HSE06 gaps were within 0.1 eV of VASP's. Its effect on the slabs is untested.", "warnings": ["Nothing tests how far the two crystals would react in time, or whether this interface could be grown. Other faces, endings or oxygen contents can give very different values."], "caution": "Some of these results are doubtful; see the notes after them.", "substrate": {"formula": "CaF2", "space_group": "Fm-3m", "lattice_lengths_A": [5.427, 5.427, 5.427], "face": "(110)", "cells_in_the_ending": 1, "outer_planes_before_relaxing": "CaF₂, CaF₂ at 1.9 Å", "on_the_relaxed_bare_face": "each element's outermost atom lies at a depth of 0.0 Å for F and 0.2 Å for Ca", "hse06_gap_eV": 9.49, "r2scan_rvv10_gap_without_spin_orbit_coupling_eV": 7.94, "spin_orbit_coupling_included": false, "bare_ionisation_energy_eV": 8.77, "bare_electron_affinity_eV": -0.72}, "film": {"formula": "TaRuSb", "space_group": "F-43m", "lattice_lengths_A": [6.141, 6.141, 6.141], "face": "(110)", "cells_in_the_ending": 1, "outer_planes_before_relaxing": "TaRuSb, TaRuSb at 2.2 Å", "on_the_relaxed_bare_face": "each element's outermost atom lies at a depth of 0.0 Å for Sb, 0.3 Å for Ru and 0.4 Å for Ta", "note": "The lattice lengths are the unstrained crystal's, and the bare levels the strained film's.", "hse06_gap_eV": 1.25, "r2scan_rvv10_gap_without_spin_orbit_coupling_eV": 0.86, "spin_orbit_coupling_included": true, "bare_ionisation_energy_eV": 4.82, "bare_electron_affinity_eV": 3.57}, "fit": "3 cells of TaRuSb(110) on 4 of CaF₂(110), with [1-1-2] along [1-10], in 83.3 Å² and 219 atoms; the film is strained by +2.1% and +2.1% in the plane and −2.0% along its normal", "values": {"valence_offset_eV": 6.41, "conduction_offset_eV": -1.84, "work_of_separation_J_per_m2": 0.94, "shortest_distance_across_A": 1.98, "interface_dipole_eV": 2.45, "alignment": "straddling (type I), with the lower conduction edge in TaRuSb and the higher valence edge in TaRuSb"}, "standard_errors": {}, "definitions": {"valence_offset_eV": "The film's valence edge less the substrate's.", "conduction_offset_eV": "The film's conduction edge less the substrate's.", "work_of_separation_J_per_m2": "The energy to part the interface into two relaxed slabs, with the film still strained.", "shortest_distance_across_A": "The shortest distance between an atom of the substrate and one of the film.", "interface_dipole_eV": "How far joining raises the film's levels against the substrate's, from where a common vacuum level puts them."}, "search": ["the learned potential PET-MAD, with D3's dispersion, relaxed 32 placings, and has a work of separation of 1.30 J/m² for this one", "CaF₂ ends, before relaxing and in one cell of its face, in CaF₂, CaF₂ at 1.9 Å", "TaRuSb ends, before relaxing and in one cell of its face, in TaRuSb, TaRuSb at 2.2 Å"], "other_endings": [], "bonding": "shortest distance across 1.98 Å (Ta–F, the film's atom first); contacts within 1.17 times their covalent radii and 0.7 Å of both atoms' shortest: Ta–F 3.6 per nm² at 1.98–2.02 Å, Ru–Ca 2.4 per nm² at 3.02–3.73 Å, Sb–Ca 3.6 per nm² at 3.17–3.66 Å", "structure": {"cell_A": [[7.675, 0.0, 0.0], [0.0, 10.854, 0.0], [0.0, 0.0, 56.0]], "symbols": "Ca F F Ca F F Ca F F Ca F F Ca F F Ca F F Ca F F Ca F F Ca F F Ca F F Ca F F Ca F F Ca F F Ca F F Ca F F Ca F F Ca F F Ca F F Ca F F Ca F F Ca F F Ca F F Ca F F Ca F F Ca F F Ca F F Ca F F Ca F F Ca F F Ca F F Ca F F Ca F F Ca F F Ca F F Ca F F Ca F F Ca F F Ca F F Ca F F Ca F F Ta Ru Sb Ta Ru Sb Ta Ru Sb Ta Ru Sb Ta Ru Sb Ta Ru Sb Ta Ru Sb Ta Ru Sb Ta Ru Sb Ta Ru Sb Ta Ru Sb Ta Ru Sb Ta Ru Sb Ta Ru Sb Ta Ru Sb Ta Ru Sb Ta Ru Sb Ta Ru Sb Ta Ru Sb Ta Ru Sb Ta Ru Sb Ta Ru Sb Ta Ru Sb Ta Ru Sb Ta Ru Sb Ta Ru Sb Ta Ru Sb Ta Ru Sb Ta Ru Sb Ta Ru Sb Ta Ru Sb Ta Ru Sb Ta Ru Sb", "substrate_atoms": 120, "positions_from_the_learned_potential_A": [[1.92, 2.71, 7.36], [0.0, 4.0, 7.18], [0.0, 1.43, 7.18], [0.0, 10.85, 9.03], [1.92, 1.35, 9.14], [1.92, 4.08, 9.14], [1.92, 2.71, 11.06], [0.0, 4.07, 11.02], [0.0, 1.35, 11.02], [0.0, 0.0, 12.95], [1.92, 1.36, 12.95], [1.92, 4.07, 12.95], [1.92, 2.71, 14.87], [0.0, 4.07, 14.87], [0.0, 1.36, 14.87], [0.0, 0.0, 16.79], [1.92, 1.36, 16.79], [1.92, 4.07, 16.79], [1.92, 2.71, 18.71], [0.0, 4.07, 18.71], [0.0, 1.36, 18.71], [7.67, 10.85, 20.56], [1.93, 1.3, 20.72], [1.92, 4.01, 20.67], [1.91, 2.56, 22.56], [0.15, 4.02, 22.7], [7.51, 1.32, 22.66], [0.17, 10.64, 24.33], [1.93, 1.21, 24.37], [1.51, 4.19, 25.6], [1.92, 8.14, 7.36], [0.0, 9.43, 7.18], [0.0, 6.85, 7.18], [0.0, 5.43, 9.03], [1.92, 6.78, 9.14], [1.92, 9.5, 9.14], [1.92, 8.14, 11.06], [0.0, 9.5, 11.02], [0.0, 6.78, 11.02], [0.0, 5.43, 12.95], [1.92, 6.78, 12.95], [1.92, 9.5, 12.95], [1.92, 8.14, 14.87], [0.0, 9.5, 14.87], [0.0, 6.78, 14.87], [0.0, 5.43, 16.79], [1.92, 6.78, 16.79], [1.92, 9.5, 16.79], [1.92, 8.14, 18.71], [0.0, 9.5, 18.71], [0.0, 6.78, 18.71], [7.67, 5.42, 20.59], [1.92, 6.72, 20.72], [1.94, 9.46, 20.61], [1.96, 8.06, 22.54], [0.07, 9.43, 22.42], [7.43, 6.76, 22.66], [7.63, 5.45, 24.44], [1.88, 6.42, 24.17], [1.96, 9.33, 24.35], [5.76, 2.71, 7.36], [3.84, 4.0, 7.18], [3.84, 1.43, 7.18], [3.84, 10.85, 9.03], [5.76, 1.35, 9.14], [5.76, 4.08, 9.14], [5.76, 2.71, 11.06], [3.84, 4.07, 11.02], [3.84, 1.35, 11.02], [3.84, 0.0, 12.95], [5.76, 1.36, 12.95], [5.76, 4.07, 12.95], [5.76, 2.71, 14.87], [3.84, 4.07, 14.87], [3.84, 1.36, 14.87], [3.84, 0.0, 16.79], [5.76, 1.36, 16.79], [5.76, 4.07, 16.79], [5.76, 2.71, 18.71], [3.84, 4.07, 18.71], [3.84, 1.36, 18.71], [3.85, 10.85, 20.57], [5.75, 1.43, 20.66], [5.74, 4.12, 20.76], [5.75, 2.8, 22.57], [3.59, 4.04, 22.82], [4.05, 1.31, 22.75], [3.76, 10.65, 24.48], [6.47, 1.08, 25.56], [5.71, 4.37, 24.3], [5.76, 8.14, 7.36], [3.84, 9.43, 7.18], [3.84, 6.85, 7.18], [3.84, 5.43, 9.03], [5.76, 6.78, 9.14], [5.76, 9.5, 9.14], [5.76, 8.14, 11.06], [3.84, 9.5, 11.02], [3.84, 6.78, 11.02], [3.84, 5.43, 12.95], [5.76, 6.78, 12.95], [5.76, 9.5, 12.95], [5.76, 8.14, 14.87], [3.84, 9.5, 14.87], [3.84, 6.78, 14.87], [3.84, 5.43, 16.79], [5.76, 6.78, 16.79], [5.76, 9.5, 16.79], [5.76, 8.14, 18.71], [3.84, 9.5, 18.71], [3.84, 6.78, 18.71], [3.82, 5.42, 20.61], [5.74, 6.8, 20.61], [5.76, 9.56, 20.59], [5.74, 8.27, 22.42], [3.8, 9.47, 22.47], [4.1, 6.72, 22.77], [3.77, 5.43, 24.64], [4.01, 7.65, 25.64], [5.79, 9.63, 24.27], [3.74, 8.03, 48.53], [1.23, 7.09, 48.53], [6.26, 6.25, 48.82], [7.61, 8.01, 46.61], [4.98, 7.15, 46.54], [5.08, 9.8, 46.48], [3.73, 8.04, 44.39], [1.19, 7.13, 44.4], [6.33, 6.2, 44.44], [7.58, 8.03, 42.3], [5.02, 7.13, 42.3], [5.06, 9.82, 42.3], [3.74, 8.03, 40.17], [1.18, 7.13, 40.17], [6.34, 6.2, 40.17], [7.58, 8.03, 38.05], [5.02, 7.13, 38.04], [5.06, 9.82, 38.04], [3.74, 8.03, 35.92], [1.18, 7.13, 35.92], [6.34, 6.2, 35.92], [7.58, 8.03, 33.79], [5.02, 7.13, 33.79], [5.06, 9.82, 33.79], [3.74, 8.04, 31.67], [1.19, 7.13, 31.68], [6.33, 6.21, 31.66], [7.61, 8.03, 29.53], [5.01, 7.14, 29.52], [5.1, 9.79, 29.6], [3.61, 8.13, 27.49], [1.23, 7.1, 27.59], [6.34, 6.24, 27.36], [6.3, 0.79, 48.53], [3.79, 10.71, 48.53], [1.14, 9.87, 48.82], [2.49, 0.78, 46.61], [7.54, 10.77, 46.54], [7.64, 2.57, 46.48], [6.29, 0.8, 44.39], [3.75, 10.74, 44.4], [1.22, 9.82, 44.44], [2.46, 0.8, 42.3], [7.58, 10.75, 42.3], [7.61, 2.58, 42.3], [6.3, 0.8, 40.17], [3.74, 10.75, 40.17], [1.22, 9.82, 40.17], [2.46, 0.8, 38.05], [7.58, 10.75, 38.04], [7.61, 2.58, 38.04], [6.3, 0.8, 35.92], [3.74, 10.75, 35.92], [1.22, 9.82, 35.92], [2.46, 0.8, 33.79], [7.58, 10.75, 33.79], [7.61, 2.58, 33.79], [6.29, 0.8, 31.68], [3.74, 10.74, 31.69], [1.22, 9.81, 31.67], [2.45, 0.79, 29.55], [7.56, 10.76, 29.57], [7.63, 2.55, 29.6], [6.15, 0.89, 27.52], [3.76, 10.72, 27.61], [1.14, 9.87, 27.37], [1.18, 4.41, 48.53], [6.35, 3.47, 48.53], [3.7, 2.63, 48.82], [5.05, 4.39, 46.61], [2.43, 3.53, 46.54], [2.52, 6.18, 46.48], [1.17, 4.42, 44.39], [6.3, 3.51, 44.4], [3.78, 2.58, 44.44], [5.02, 4.41, 42.3], [2.46, 3.51, 42.3], [2.5, 6.2, 42.3], [1.18, 4.41, 40.17], [6.3, 3.51, 40.17], [3.78, 2.58, 40.17], [5.02, 4.41, 38.05], [2.46, 3.51, 38.04], [2.5, 6.2, 38.04], [1.18, 4.41, 35.92], [6.3, 3.51, 35.92], [3.78, 2.58, 35.92], [5.02, 4.41, 33.79], [2.46, 3.51, 33.79], [2.5, 6.2, 33.79], [1.18, 4.42, 31.68], [6.3, 3.52, 31.69], [3.77, 2.59, 31.66], [5.04, 4.41, 29.53], [2.44, 3.52, 29.55], [2.54, 6.18, 29.6], [1.09, 4.48, 27.54], [6.31, 3.51, 27.61], [3.72, 2.58, 27.34]], "relaxed_positions_A": [[1.92, 2.71, 7.36], [0.0, 4.0, 7.18], [0.0, 1.43, 7.18], [0.0, 10.85, 9.03], [1.92, 1.35, 9.14], [1.92, 4.08, 9.14], [1.92, 2.71, 11.06], [0.0, 4.07, 11.02], [0.0, 1.35, 11.02], [0.0, 0.0, 12.95], [1.92, 1.36, 12.95], [1.92, 4.07, 12.95], [1.92, 2.71, 14.87], [0.0, 4.07, 14.87], [0.0, 1.36, 14.87], [0.0, 0.0, 16.79], [1.92, 1.36, 16.79], [1.92, 4.07, 16.79], [1.92, 2.71, 18.71], [0.0, 4.07, 18.71], [0.0, 1.36, 18.71], [7.67, 10.85, 20.6], [1.93, 1.33, 20.68], [1.91, 4.03, 20.61], [1.91, 2.57, 22.56], [0.15, 4.01, 22.63], [7.51, 1.3, 22.58], [0.15, 10.62, 24.33], [1.92, 1.16, 24.25], [1.52, 4.18, 25.48], [1.92, 8.14, 7.36], [0.0, 9.43, 7.18], [0.0, 6.85, 7.18], [0.0, 5.43, 9.03], [1.92, 6.78, 9.14], [1.92, 9.5, 9.14], [1.92, 8.14, 11.06], [0.0, 9.5, 11.02], [0.0, 6.78, 11.02], [0.0, 5.43, 12.95], [1.92, 6.78, 12.95], [1.92, 9.5, 12.95], [1.92, 8.14, 14.87], [0.0, 9.5, 14.87], [0.0, 6.78, 14.87], [0.0, 5.43, 16.79], [1.92, 6.78, 16.79], [1.92, 9.5, 16.79], [1.92, 8.14, 18.71], [0.0, 9.5, 18.71], [0.0, 6.78, 18.71], [7.67, 5.41, 20.65], [1.92, 6.72, 20.67], [1.93, 9.49, 20.56], [1.97, 8.03, 22.53], [0.07, 9.39, 22.38], [7.43, 6.75, 22.6], [7.62, 5.44, 24.43], [1.9, 6.32, 24.01], [1.95, 9.32, 24.28], [5.76, 2.71, 7.36], [3.84, 4.0, 7.18], [3.84, 1.43, 7.18], [3.84, 10.85, 9.03], [5.76, 1.35, 9.14], [5.76, 4.08, 9.14], [5.76, 2.71, 11.06], [3.84, 4.07, 11.02], [3.84, 1.35, 11.02], [3.84, 0.0, 12.95], [5.76, 1.36, 12.95], [5.76, 4.07, 12.95], [5.76, 2.71, 14.87], [3.84, 4.07, 14.87], [3.84, 1.36, 14.87], [3.84, 0.0, 16.79], [5.76, 1.36, 16.79], [5.76, 4.07, 16.79], [5.76, 2.71, 18.71], [3.84, 4.07, 18.71], [3.84, 1.36, 18.71], [3.85, 10.85, 20.62], [5.75, 1.41, 20.6], [5.74, 4.08, 20.72], [5.74, 2.78, 22.58], [3.61, 4.02, 22.71], [4.04, 1.29, 22.68], [3.73, 10.63, 24.5], [6.42, 1.15, 25.4], [5.69, 4.42, 24.13], [5.76, 8.14, 7.36], [3.84, 9.43, 7.18], [3.84, 6.85, 7.18], [3.84, 5.43, 9.03], [5.76, 6.78, 9.14], [5.76, 9.5, 9.14], [5.76, 8.14, 11.06], [3.84, 9.5, 11.02], [3.84, 6.78, 11.02], [3.84, 5.43, 12.95], [5.76, 6.78, 12.95], [5.76, 9.5, 12.95], [5.76, 8.14, 14.87], [3.84, 9.5, 14.87], [3.84, 6.78, 14.87], [3.84, 5.43, 16.79], [5.76, 6.78, 16.79], [5.76, 9.5, 16.79], [5.76, 8.14, 18.71], [3.84, 9.5, 18.71], [3.84, 6.78, 18.71], [3.83, 5.4, 20.7], [5.74, 6.79, 20.56], [5.76, 9.55, 20.57], [5.73, 8.25, 22.43], [3.79, 9.43, 22.41], [4.09, 6.7, 22.67], [3.78, 5.43, 24.71], [3.93, 7.71, 25.47], [5.77, 9.67, 24.17], [3.77, 8.05, 48.46], [1.26, 7.12, 48.45], [6.28, 6.28, 48.75], [7.63, 8.04, 46.53], [5.01, 7.18, 46.47], [5.1, 9.83, 46.4], [3.76, 8.06, 44.31], [1.21, 7.15, 44.32], [6.36, 6.23, 44.36], [7.6, 8.06, 42.22], [5.05, 7.15, 42.22], [5.08, 9.84, 42.22], [3.77, 8.06, 40.1], [1.21, 7.15, 40.09], [6.36, 6.22, 40.09], [7.6, 8.06, 37.97], [5.05, 7.15, 37.97], [5.08, 9.84, 37.96], [3.77, 8.06, 35.84], [1.21, 7.15, 35.84], [6.36, 6.22, 35.84], [7.6, 8.06, 33.72], [5.05, 7.15, 33.71], [5.08, 9.84, 33.71], [3.77, 8.06, 31.58], [1.21, 7.15, 31.59], [6.36, 6.24, 31.57], [7.62, 8.05, 29.42], [5.04, 7.17, 29.42], [5.13, 9.82, 29.51], [3.63, 8.17, 27.37], [1.24, 7.14, 27.48], [6.33, 6.29, 27.2], [6.32, 0.82, 48.46], [3.82, 10.73, 48.45], [1.17, 9.89, 48.75], [2.51, 0.8, 46.53], [7.57, 10.8, 46.47], [7.66, 2.59, 46.4], [6.32, 0.83, 44.31], [3.77, 10.77, 44.32], [1.24, 9.84, 44.36], [2.49, 0.82, 42.22], [7.6, 10.77, 42.22], [7.64, 2.61, 42.22], [6.33, 0.82, 40.1], [3.77, 10.77, 40.09], [1.24, 9.84, 40.09], [2.49, 0.82, 37.97], [7.6, 10.77, 37.97], [7.64, 2.61, 37.96], [6.33, 0.82, 35.84], [3.77, 10.77, 35.84], [1.24, 9.84, 35.84], [2.49, 0.82, 33.72], [7.6, 10.77, 33.71], [7.64, 2.61, 33.71], [6.31, 0.83, 31.6], [3.76, 10.77, 31.6], [1.24, 9.84, 31.59], [2.46, 0.83, 29.43], [7.58, 10.8, 29.48], [7.65, 2.59, 29.53], [6.2, 0.92, 27.39], [3.79, 10.77, 27.52], [1.15, 9.91, 27.29], [1.21, 4.44, 48.46], [6.38, 3.5, 48.45], [3.72, 2.66, 48.75], [5.07, 4.42, 46.53], [2.45, 3.56, 46.47], [2.54, 6.21, 46.4], [1.2, 4.44, 44.31], [6.33, 3.53, 44.32], [3.8, 2.61, 44.36], [5.05, 4.44, 42.22], [2.49, 3.54, 42.22], [2.52, 6.22, 42.22], [1.21, 4.44, 40.1], [6.32, 3.54, 40.09], [3.8, 2.61, 40.09], [5.05, 4.44, 37.97], [2.49, 3.54, 37.97], [2.52, 6.22, 37.96], [1.21, 4.44, 35.84], [6.32, 3.54, 35.84], [3.8, 2.61, 35.84], [5.05, 4.44, 33.72], [2.49, 3.54, 33.71], [2.52, 6.22, 33.71], [1.21, 4.44, 31.59], [6.32, 3.55, 31.6], [3.8, 2.61, 31.57], [5.07, 4.45, 29.43], [2.46, 3.55, 29.44], [2.56, 6.21, 29.5], [1.1, 4.51, 27.43], [6.34, 3.55, 27.52], [3.78, 2.62, 27.24]], "largest_force_eV_per_A": 0.048}, "notes_on_the_results": {"warnings": ["Alone, the slab of TaRuSb has states deep in its gap, as a face that isn't fully reconstructed does. Its bare levels, the dipole and the work may therefore be far from a real surface's, and so may the line-up where the crystals hardly bond.", "The joined cell has rearranged, moving an atom of F in CaF₂ by 2.3 Å, and another search could end elsewhere.", "The crystals have begun to react or mix, and the values include that. These atoms have lost at least half of their shortest bonds to their own crystal, and are bonded to the other: 2 F of CaF₂ (from Ca to Ta)."]}, "run_times": ["structure search with the learned potential PET-MAD and D3 (219 atoms): 341 s on 16 vCPUs (Intel Xeon).", "r²SCAN+rVV10 potentials and edges of a bulk crystal in our DFT code, 2 runs (3 atoms): 5 to 9 s each on 16 vCPUs (AMD EPYC, Intel Xeon).", "HSE06 band edges of a bulk crystal in our DFT code, 2 runs (3 atoms): 5 to 8 s each on 16 vCPUs (AMD EPYC, Intel Xeon).", "r²SCAN+rVV10 relaxation of a slab in our DFT code (219 atoms): 3,781 s on 16 vCPUs (Intel Xeon).", "r²SCAN+rVV10 single point of a slab in our DFT code, 3 runs (99 to 219 atoms): 63 to 445 s each on 16 vCPUs (AMD EPYC, Intel Xeon).", "r²SCAN+rVV10 relaxation of a slab in our DFT code, 2 runs (99 to 120 atoms): 53 to 210 s each on 16 vCPUs (AMD EPYC, Intel Xeon)."]}